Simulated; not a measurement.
{"series": "Adsorption of the fluorocarbons on Si(100)-(2×1), with one F on each dimer atom", "what_changes": "the carbon frame", "about": "These values are gathered from the members' own records, and the series may have further members that aren't given here. A pair of members is compared in the methods that have both. The methods disagree on it if two put it in opposite orders, each by more than any stated margin, and it's otherwise too close to tell if one is within that margin. Signs are counted likewise. A percentage is null where the mean size is within the margin. Agreement between methods doesn't show that they're right.", "quantities": [{"quantity": "adsorption energy, in eV", "methods_and_checks": ["Plane-wave PAW DFT, with one adsorbate in a periodic slab's cell. A learned potential proposed the poses, r²SCAN+rVV10 relaxed the best, and the other functionals took its lowest structure, which they relaxed again on metals and left as it was elsewhere, so another form may be lower in them. Each value is for the lowest structure found in which the adsorbate stays whole, counted from the clean slab and the free adsorbate, and is negative for binding. A member that reacted in every start, or in effect in its lowest structure, is missing. Reactions weren't searched for and no barrier was calculated, so a member with no remark on a lower product may be only metastable too. Members can also differ in their cell, as each one's coverage shows, and unlike surfaces in their slab's thickness and in how fully they're ended."], "members": [{"member": "CF4", "note": "0.8 per nm²; no bond to the surface; its class is unchecked against measurements", "r²SCAN+rVV10": -0.27, "rev-vdW-DF2": -0.17, "RPBE-D3": -0.06, "HSE06-D3": -0.14, "ωB97M-V": -0.25}, {"member": "C4F6", "note": "0.8 per nm²; no bond to the surface; the search also met a lower product of a reaction, at -3.00 eV in r²SCAN+rVV10; its class is unchecked against measurements", "r²SCAN+rVV10": -0.45, "rev-vdW-DF2": -0.27, "RPBE-D3": -0.08, "HSE06-D3": -0.26, "ωB97M-V": -0.4}, {"member": "C4F8", "note": "0.8 per nm²; no bond to the surface; its class is unchecked against measurements", "r²SCAN+rVV10": -0.41, "rev-vdW-DF2": -0.26, "RPBE-D3": -0.1, "HSE06-D3": -0.23, "ωB97M-V": -0.39}], "agreement": {"margin": 0.05, "all methods": {"on_each_member's_sign": {"agree": 3, "disagree": 0}, "on_each_pair's_order": {"agree": 0, "disagree": 0, "too_close_to_tell": 3}}, "rev-vdW-DF2 against r²SCAN+rVV10": {"on_each_member's_sign": {"agree": 3, "disagree": 0}, "on_each_pair's_order": {"agree": 2, "disagree": 0, "too_close_to_tell": 1}, "mean_difference": 0.143, "mean_absolute_difference_as_percent_of_the_mean_size": 38.1, "mean_absolute_difference_in_changes_between_members_as_percent_of_their_mean_size": 44.4}, "RPBE-D3 against r²SCAN+rVV10": {"on_each_member's_sign": {"agree": 3, "disagree": 0}, "on_each_pair's_order": {"agree": 0, "disagree": 0, "too_close_to_tell": 3}, "mean_difference": 0.297, "mean_absolute_difference_as_percent_of_the_mean_size": 78.8, "mean_absolute_difference_in_changes_between_members_as_percent_of_their_mean_size": 88.9}, "HSE06-D3 against r²SCAN+rVV10": {"on_each_member's_sign": {"agree": 3, "disagree": 0}, "on_each_pair's_order": {"agree": 2, "disagree": 0, "too_close_to_tell": 1}, "mean_difference": 0.167, "mean_absolute_difference_as_percent_of_the_mean_size": 44.2, "mean_absolute_difference_in_changes_between_members_as_percent_of_their_mean_size": 33.3}, "ωB97M-V against r²SCAN+rVV10": {"on_each_member's_sign": {"agree": 3, "disagree": 0}, "on_each_pair's_order": {"agree": 2, "disagree": 0, "too_close_to_tell": 1}, "mean_difference": 0.03, "mean_absolute_difference_as_percent_of_the_mean_size": 8.0, "mean_absolute_difference_in_changes_between_members_as_percent_of_their_mean_size": 16.7}}}]}